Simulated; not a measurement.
{"material": "F-43m InAs(110) on Pbcn CaB₂O₄(001)", "family": "junctions of semiconductors and insulators", "design": {"substrate": "CaB2O4", "film": "InAs", "fit": 1}, "method": "One abrupt interface between two stoichiometric slabs in vacuum, at 0 K, with the film strained to the substrate. Indices are on the axes of each space group's standard setting. Each crystal was relaxed beforehand in r²SCAN+rVV10 in VASP. The learned potential PET-MAD ranked its faces and endings, and with D3 chose the arrangement, and but for magnetic metals and some other magnets set the film's thinning and inner displacements and each slab's far face, which DFT holds as they are. r²SCAN+rVV10 in our DFT code (PAW, 480 eV, dipole correction) relaxed up to 6 Å on each side of the interface, and the same atoms of each slab alone, for up to three pairs of endings. The values are those of the pair with the highest work of separation less the cost of its two cuts, which is the potential's less what the bare slabs gain in DFT. Band edges are those of the unstrained bulk crystals in HSE06, plus any spin–orbit shift from r²SCAN in VASP, lined up by the atoms' potentials in each slab's middle, and followed to the interface along any field there.", "check_against_measurements": {"summary": "The valence offsets were compared with published measurements on 103 pairs, whatever face was measured, and the conduction offsets on 40, many of them derived from measured gaps. They were 0.91 and 0.93 eV off (root mean square). Half of the valence offsets were within 0.38 eV, but 19 missed by over 1 eV, and the worst by 3.9 eV. Sorted afterwards, those with a face that is said to be made neutral by a partly filled plane, or with a warning of a field, did no better than predicting no change, and those with a gap of over 6 eV were about 1.2 eV off. The work and the dipole are unchecked. About a fifth of the library was added after this comparison: most of its magnets, ordered alloys and semimetals, every crystal of over 24 atoms, and those with Pr, Nd or a noble gas.", "properties": {"valence offset": {"bar": "missed, with a mean error in a change of 0.92 eV, against a bar of 0.35 and 1.76 for predicting no change", "least_change_taken_as_resolved": "0.95 eV"}, "conduction offset": {"bar": "missed, with a mean error in a change of 0.70 eV, against a bar of 0.35 and 1.42 for predicting no change", "least_change_taken_as_resolved": "0.95 eV"}}}, "known_limit": "Our DFT code often warns that a k-mesh, which is shifted off Γ, lacks the crystal's symmetry. For 107 bulk crystals with that warning, the HSE06 gaps were within 0.1 eV of VASP's. Its effect on the slabs is untested.", "warnings": ["Only those faces of CaB₂O₄ that have small cells were tried, so it may have one of lower energy.", "Nothing tests how far the two crystals would react in time, or whether this interface could be grown. Other faces, endings or oxygen contents can give very different values."], "caution": "Some of these results are doubtful; see the notes after them.", "substrate": {"formula": "CaB2O4", "space_group": "Pbcn", "lattice_lengths_A": [11.622, 4.276, 6.104], "face": "(001)", "cells_in_the_ending": 1, "outer_planes_before_relaxing": "B₂O₂, O₂ at 0.3 Å, Ca₂ at 1.0 Å, B₂O₂ at 1.6 Å", "on_the_relaxed_bare_face": "each element's outermost atom lies at a depth of 0.0 Å for B, 0.0 Å for O and 0.8 Å for Ca", "hse06_gap_eV": 7.22, "r2scan_rvv10_gap_without_spin_orbit_coupling_eV": 5.96, "spin_orbit_coupling_included": false, "bare_ionisation_energy_eV": 7.33, "bare_electron_affinity_eV": 0.11}, "film": {"formula": "InAs", "space_group": "F-43m", "lattice_lengths_A": [6.088, 6.088, 6.088], "face": "(110)", "cells_in_the_ending": 1, "outer_planes_before_relaxing": "InAs, InAs at 2.2 Å", "on_the_relaxed_bare_face": "each element's outermost atom lies at a depth of 0.0 Å for As and 0.7 Å for In", "note": "The lattice lengths are the unstrained crystal's, and the bare levels the strained film's.", "hse06_gap_eV": 0.29, "r2scan_rvv10_gap_without_spin_orbit_coupling_eV": 0.12, "spin_orbit_coupling_included": true, "bare_ionisation_energy_eV": 5.07, "bare_electron_affinity_eV": 4.78}, "fit": "2 cells of InAs(110) on 1 of CaB₂O₄(001), with [1-10] along [010], in 49.7 Å² and 128 atoms; the film is strained by −0.7% and −4.5% in the plane and +2.6% along its normal", "values": {"valence_offset_eV": 3.1, "conduction_offset_eV": -3.83, "work_of_separation_J_per_m2": 0.38, "shortest_distance_across_A": 2.24, "interface_dipole_eV": 0.84, "alignment": "straddling (type I), with the lower conduction edge in InAs and the higher valence edge in InAs"}, "standard_errors": {}, "definitions": {"valence_offset_eV": "The film's valence edge less the substrate's.", "conduction_offset_eV": "The film's conduction edge less the substrate's.", "work_of_separation_J_per_m2": "The energy to part the interface into two relaxed slabs, with the film still strained.", "shortest_distance_across_A": "The shortest distance between an atom of the substrate and one of the film.", "interface_dipole_eV": "How far joining raises the film's levels against the substrate's, from where a common vacuum level puts them."}, "search": ["the learned potential PET-MAD, with D3's dispersion, relaxed 32 placings, and has a work of separation of 0.40 J/m² for this one", "CaB₂O₄ ends, before relaxing and in one cell of its face, in B₂O₂, O₂ at 0.3 Å, Ca₂ at 1.0 Å, B₂O₂ at 1.6 Å", "InAs ends, before relaxing and in one cell of its face, in InAs, InAs at 2.2 Å"], "other_endings": [], "bonding": "shortest distance across 2.24 Å (In–O, the film's atom first); contacts within 1.17 times their covalent radii and 0.7 Å of both atoms' shortest: In–O 2.0 per nm² at 2.24 Å, As–Ca 2.0 per nm² at 3.19 Å", "structure": {"cell_A": [[4.276, 0.0, 0.0], [0.0, 11.622, 0.0], [0.0, 0.0, 56.0]], "symbols": "O O B B O O Ca Ca O O B B O O O O B B O O Ca Ca O O B B O O O O B B O O Ca Ca O O B B O O O O B B O O Ca Ca O O B B O O O O B B O O Ca Ca O O B B O O O O B B O O Ca Ca O O B B O O In As In As In As In As In As In As In As In As In As In As In As In As In As In As In As In As In As In As In As In As In As In As", "substrate_atoms": 84, "positions_from_the_learned_potential_A": [[3.28, 4.85, 7.19], [1.14, 0.95, 7.19], [3.69, 3.6, 7.17], [1.55, 2.21, 7.17], [2.94, 2.42, 7.19], [0.8, 3.38, 7.19], [3.38, 0.09, 7.93], [1.24, 5.72, 7.93], [0.58, 8.21, 8.13], [2.72, 9.22, 8.13], [1.35, 9.34, 8.44], [3.49, 8.09, 8.43], [0.89, 10.47, 8.94], [3.04, 6.96, 8.93], [3.3, 1.01, 10.0], [1.16, 4.8, 10.0], [2.86, 2.24, 10.23], [0.73, 3.57, 10.22], [3.62, 3.39, 10.37], [1.48, 2.42, 10.37], [0.99, 11.59, 10.96], [3.12, 5.84, 10.96], [1.47, 9.21, 11.66], [3.61, 8.22, 11.65], [0.71, 8.05, 11.76], [2.85, 9.38, 11.76], [1.15, 6.81, 11.92], [3.29, 10.62, 11.92], [3.13, 4.81, 13.05], [0.99, 1.0, 13.05], [3.56, 3.58, 13.26], [1.42, 2.24, 13.26], [2.81, 2.41, 13.39], [0.67, 3.4, 13.39], [3.3, 0.0, 14.01], [1.16, 5.81, 14.01], [0.67, 8.22, 14.64], [2.81, 9.21, 14.64], [1.42, 9.39, 14.77], [3.56, 8.05, 14.77], [0.99, 10.62, 14.97], [3.13, 6.81, 14.97], [3.29, 1.0, 16.11], [1.15, 4.81, 16.11], [2.85, 2.24, 16.31], [0.72, 3.58, 16.31], [3.61, 3.4, 16.44], [1.47, 2.41, 16.44], [0.98, 0.0, 17.06], [3.11, 5.81, 17.06], [1.47, 9.21, 17.69], [3.61, 8.22, 17.69], [0.72, 8.05, 17.82], [2.85, 9.39, 17.82], [1.15, 6.81, 18.02], [3.29, 10.62, 18.02], [3.14, 4.86, 19.21], [0.98, 1.05, 19.15], [3.56, 3.61, 19.37], [1.42, 2.28, 19.34], [2.8, 2.46, 19.41], [0.66, 3.43, 19.55], [3.26, 0.04, 20.07], [1.16, 5.81, 20.15], [0.62, 8.2, 20.71], [2.76, 9.16, 20.61], [1.38, 9.35, 20.76], [3.51, 8.03, 20.87], [0.97, 10.6, 20.92], [3.07, 6.82, 21.21], [3.27, 1.19, 22.08], [1.12, 4.91, 22.38], [2.82, 2.36, 22.48], [0.69, 3.67, 22.59], [3.58, 3.51, 22.7], [1.44, 2.51, 22.73], [1.0, 11.58, 22.94], [3.06, 5.85, 23.28], [1.44, 9.19, 23.73], [3.59, 8.2, 23.87], [0.69, 8.1, 24.06], [2.84, 9.37, 23.66], [1.16, 6.91, 24.47], [3.25, 10.57, 23.36], [1.11, 6.12, 48.1], [3.25, 4.84, 48.83], [3.25, 3.68, 46.44], [1.11, 2.18, 46.31], [1.11, 6.55, 44.11], [3.25, 5.05, 44.17], [3.25, 3.67, 41.94], [1.11, 2.18, 41.94], [1.11, 0.76, 39.73], [3.25, 5.08, 39.73], [3.25, 3.67, 37.52], [1.11, 2.18, 37.52], [1.11, 6.57, 35.32], [3.25, 5.08, 35.32], [3.25, 3.67, 33.11], [1.11, 2.18, 33.11], [1.11, 6.63, 30.85], [3.25, 5.14, 30.92], [3.24, 3.76, 28.68], [1.11, 2.29, 28.93], [1.1, 6.14, 26.53], [3.24, 4.65, 26.25], [1.11, 0.31, 48.1], [3.25, 10.65, 48.83], [3.25, 9.49, 46.44], [1.11, 7.99, 46.31], [1.11, 0.74, 44.11], [3.25, 10.86, 44.17], [3.25, 9.48, 41.94], [1.11, 7.99, 41.94], [1.11, 6.57, 39.73], [3.25, 10.9, 39.73], [3.25, 9.48, 37.52], [1.11, 7.99, 37.52], [1.11, 0.76, 35.32], [3.25, 10.9, 35.32], [3.25, 9.48, 33.11], [1.11, 7.99, 33.11], [1.11, 0.68, 30.99], [3.25, 10.81, 30.87], [3.25, 9.44, 28.58], [1.11, 7.92, 28.53], [1.12, 0.46, 27.16], [3.26, 10.86, 26.33]], "relaxed_positions_A": [[3.28, 4.85, 7.19], [1.14, 0.95, 7.19], [3.69, 3.6, 7.17], [1.55, 2.21, 7.17], [2.94, 2.42, 7.19], [0.8, 3.38, 7.19], [3.38, 0.09, 7.93], [1.24, 5.72, 7.93], [0.58, 8.21, 8.13], [2.72, 9.22, 8.13], [1.35, 9.34, 8.44], [3.49, 8.09, 8.43], [0.89, 10.47, 8.94], [3.04, 6.96, 8.93], [3.3, 1.01, 10.0], [1.16, 4.8, 10.0], [2.86, 2.24, 10.23], [0.73, 3.57, 10.22], [3.62, 3.39, 10.37], [1.48, 2.42, 10.37], [0.99, 11.59, 10.96], [3.12, 5.84, 10.96], [1.47, 9.21, 11.66], [3.61, 8.22, 11.65], [0.71, 8.05, 11.76], [2.85, 9.38, 11.76], [1.15, 6.81, 11.92], [3.29, 10.62, 11.92], [3.13, 4.81, 13.05], [0.99, 1.0, 13.05], [3.56, 3.58, 13.26], [1.42, 2.24, 13.26], [2.81, 2.41, 13.39], [0.67, 3.4, 13.39], [3.3, 0.0, 14.01], [1.16, 5.81, 14.01], [0.67, 8.22, 14.64], [2.81, 9.21, 14.64], [1.42, 9.39, 14.77], [3.56, 8.05, 14.77], [0.99, 10.62, 14.97], [3.13, 6.81, 14.97], [3.29, 1.0, 16.11], [1.15, 4.81, 16.11], [2.85, 2.24, 16.31], [0.72, 3.58, 16.31], [3.61, 3.4, 16.44], [1.47, 2.41, 16.44], [0.98, 0.0, 17.06], [3.11, 5.81, 17.06], [1.47, 9.21, 17.69], [3.61, 8.22, 17.69], [0.72, 8.05, 17.82], [2.85, 9.39, 17.82], [1.15, 6.81, 18.02], [3.29, 10.62, 18.02], [3.12, 4.86, 19.2], [0.96, 1.05, 19.13], [3.55, 3.62, 19.37], [1.4, 2.28, 19.34], [2.79, 2.46, 19.41], [0.65, 3.44, 19.54], [3.26, 0.03, 20.08], [1.16, 5.82, 20.16], [0.62, 8.2, 20.7], [2.76, 9.16, 20.56], [1.38, 9.36, 20.74], [3.51, 8.04, 20.85], [0.98, 10.61, 20.9], [3.07, 6.84, 21.21], [3.3, 1.21, 22.07], [1.15, 4.9, 22.35], [2.85, 2.37, 22.48], [0.71, 3.66, 22.59], [3.6, 3.52, 22.72], [1.46, 2.5, 22.73], [0.97, 11.56, 22.95], [3.06, 5.87, 23.3], [1.41, 9.2, 23.77], [3.56, 8.2, 23.91], [0.66, 8.09, 24.08], [2.8, 9.37, 23.67], [1.13, 6.89, 24.44], [3.22, 10.53, 23.25], [1.11, 6.11, 48.1], [3.25, 4.82, 48.83], [3.25, 3.66, 46.44], [1.11, 2.17, 46.31], [1.11, 6.53, 44.11], [3.25, 5.04, 44.17], [3.25, 3.65, 41.94], [1.11, 2.16, 41.94], [1.11, 0.75, 39.73], [3.25, 5.07, 39.73], [3.25, 3.65, 37.52], [1.11, 2.16, 37.52], [1.11, 6.56, 35.31], [3.25, 5.07, 35.31], [3.25, 3.65, 33.11], [1.11, 2.16, 33.11], [1.12, 6.61, 30.85], [3.25, 5.12, 30.9], [3.24, 3.72, 28.68], [1.11, 2.26, 28.92], [1.1, 6.1, 26.54], [3.24, 4.62, 26.23], [1.11, 0.3, 48.1], [3.25, 10.63, 48.83], [3.25, 9.47, 46.44], [1.11, 7.98, 46.31], [1.11, 0.72, 44.11], [3.25, 10.85, 44.17], [3.25, 9.46, 41.94], [1.11, 7.97, 41.94], [1.11, 6.56, 39.73], [3.25, 10.88, 39.73], [3.25, 9.46, 37.52], [1.11, 7.97, 37.52], [1.11, 0.75, 35.31], [3.25, 10.88, 35.31], [3.25, 9.46, 33.11], [1.11, 7.97, 33.11], [1.11, 0.66, 30.98], [3.25, 10.79, 30.85], [3.26, 9.41, 28.57], [1.12, 7.89, 28.53], [1.14, 0.44, 27.13], [3.28, 10.83, 26.32]], "largest_force_eV_per_A": 0.058}, "notes_on_the_results": {"warnings": ["r²SCAN all but closes InAs's gap, so its edges are less sure."]}, "run_times": ["structure search with the learned potential PET-MAD and D3 (128 atoms): 466 s on 16 vCPUs (AMD EPYC).", "r²SCAN+rVV10 potentials and edges of a bulk crystal in our DFT code, 2 runs (2 to 28 atoms): 4 to 9 s each on 16 vCPUs (AMD EPYC).", "HSE06 band edges of a bulk crystal in our DFT code (28 atoms): 10 s on 60 vCPUs (AMD EPYC).", "HSE06 band edges of a bulk crystal in our DFT code (2 atoms): 6 s on 16 vCPUs (AMD EPYC).", "r²SCAN+rVV10 relaxation of a slab in our DFT code, 3 runs (44 to 128 atoms): 43 to 357 s each on 16 vCPUs (AMD EPYC).", "r²SCAN+rVV10 single point of a slab in our DFT code, 3 runs (44 to 128 atoms): 37 to 150 s each on 16 vCPUs (AMD EPYC, Intel Xeon)."]}